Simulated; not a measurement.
{"film": "amorphous In–Ga–Zn oxide (In:Ga:Zn = 1:1:2)", "defect": "an added N₂ molecule", "series": "N₂ molecules in amorphous In–Ga–Zn oxide (In:Ga:Zn = 1:1:2), from site to site", "method": "Plane-wave PAW DFT in our DFT code, at the one k-point (¼, ¼, ¼) and at the film's own fixed lattice. r²SCAN found the structures, with the middle of a smooth cutoff at 330 eV in the searches and then at 540 eV. HSE06, DD-PBE0 and HISS are single points at those structures, at 510 eV. DD-PBE0 has 1/ε∞ = 0.28 of exact exchange, by the film's calculated ε∞, and HISS is a double range-separated hybrid. An even number of electrons was relaxed without spin, and then tested for a lower magnetic state in r²SCAN, but not in the hybrids. \"HSE06, relaxed\" is no single point, but has each structure converged again in HSE06. At each charge DFT relaxed starting structures about the site. Where a first round of those gave a form of the wanted sort, with an even number of electrons, a learned potential proposed more. The lowest form of that sort was taken, which needn't be the lowest in the cell. Where hops were searched, it then settled, step by step, into any lower minimum that it reaches with its charge kept, either over less than 0.2 eV or, if that minimum is no hop away, by a way no higher than its lowest hop. The film wasn't annealed about it. Only whole, neutral N₂ was searched. The first starts lay within about 3.5 Å of the chosen O, and were followed wherever they relaxed to. No dispersion correction was added, which would lower a molecule's energy in the film. Its turning and rattling are treated as harmonic vibrations, which is crude in a wide void. A hop moves the defect by over 1.5 Å, or changes which anions are bonded to each other. It keeps its charge all the way, and in r²SCAN has a barrier back of at least 0.15 eV. Ways on which the charge leaves for a band weren't aimed at, and don't count. A hop may only cross the void that it's in, and leaving that can take several times as much, so the lowest doesn't show how mobile it is. It starts beside its cell's widest void, so the barriers to leaving that are probably higher than those between narrower places. A hop's barrier is r²SCAN's highest saddle over the start, with no zero-point energy or correction for images. Where it has several, those within 0.1 eV of that one were tested too, and some lower ones, as where its prefactor is large. Its rate adds the waiting time over any of them that lengthens the wait by a quarter or more in some method. An untested one may still be the slowest. A rate is along that one way, and counts no time in any minimum but the start. A hop's end may fall further. A single hop may be undone, so these aren't the activation energies of diffusion. Climbing-image nudged elastic bands (NEBs) ran towards the likeliest neighbouring minima. A saddle was sought at each hump, and any that converged was relaxed down both sides, until saddles, or NEBs with no hump, joined the two ends, or a few rounds had run. The lowest hops found are given, with each sort of end in turn. Rates are from harmonic transition-state theory with quantum modes and no thermal expansion, times Skodje and Truhlar's tunnelling factor for a parabolic barrier. A prefactor is one saddle's rate divided by exp(−barrier/kT), so it includes the zero-point energy, which the barrier leaves out. Every method's rate has r²SCAN's prefactor, in which any other mode within 15 cm⁻¹ of zero counts as 15. The modes are the whole cell's, at the lower cutoff. Structures and charges are r²SCAN's. A way that was still unjoined after a few rounds of NEBs was dropped, unless those put it under every joined hop, in which case more were run. In, Ga and Zn count as bonded to O, F or N within 2.65, 2.35 and 2.5 Å, and to Cl within 0.35 more. Two anions are bonded within 2.1 Å, or 2.3 with Cl. A metal's count of O leaves out an added O₂. Its bond to O is broken or made if it passes that length by 0.15 Å on both sides.", "film's_making": "The film is modelled by 8 cubic, periodic and stoichiometric cells of 162 atoms, with no surface and no hydrogen of their own. A learned potential cooled each from a melt, at 30 K/ps from 1,900 to 700 K, at no pressure. Most compositions were cooled more slowly, but those like this one then tend to crystallise. r²SCAN relaxed the cells to zero pressure, though a cube keeps a shear stress of about 1 GPa, and aged them: it put a vacancy (neutral, and +2) or a proton at each O, or a hydride beside each metal atom, relaxed, undid that and relaxed again, and kept any form that was over 0.04 eV lower with no O–O or metal–metal bond. A wider search can still find lower ones. A sputtered or ALD film isn't made so, and its structure may differ.", "known_errors": "At 14 sites of seven such defects in two compositions, r²SCAN's search was repeated with about twice the starts and paths. Two, of F and Cl in an O's place, found lower starts and hadn't ended. Of the others' 14 lowest barriers, eight stayed within 0.05 eV, and six fell, by 3 to 23%, so a lower hop is often missed. Converged again in cells four times as large, in r²SCAN at the lower cutoff, 13 barriers moved by 0.06 eV (root mean square; 4% of their mean), and one of them by about 20%. Another, which moves 26 atoms, didn't converge there. At the same structures, 94 r²SCAN barriers, none of them O₂'s, differed in VASP by 0.05 eV (root mean square; 4% of their mean), and the oxide ion's by 9%. Against the RPA at the same structures, 131 barriers of F, Cl, N₂ and the oxide ion differed by 8% in r²SCAN, 4% in HSE06, 5% in DD-PBE0 and 14% in HISS (root mean squares, over their mean of 1.3 eV). These defects' prefactors weren't tested, and nor was the harmonic approximation.", "lab_check": "We know of no measured barrier or rate that is surely this defect's, so these values are unchecked.", "cell": {"atoms": "In18 Ga18 Zn36 O90", "side_Å": 12.83, "film's_density_g/cm³": 5.67}, "site": "cell 5, site 123, an O that was chosen beside its cell's widest void", "charges": [{"charge": "0", "start": {"it_is": "an N₂ molecule", "bonds": ["N–N at 1.094 Å"], "its_anions": [{"atom": "N", "its_metals_(and_how_many_O_each_has)": "none", "Bader_charge_e": -0.08}, {"atom": "N", "its_metals_(and_how_many_O_each_has)": "none", "Bader_charge_e": 0.01}]}, "search": "12 relaxations at neighbouring places, 7 NEBs and 3 saddles, some of which may be the same", "hops": [{"hop": "N₂ moves to another place", "its_move_Å": 5.0, "saddles_on_the_way": 1, "film's_change": {"furthest_move": "N by 5.32 Å", "move_over_0.5_Å": "2 N and 1 O"}, "saddle": {"its_unstable_mode_moves_most": "N", "bonds": ["N–N at 1.103 Å"], "its_anions": [{"atom": "N", "its_metals_(and_how_many_O_each_has)": "In at 2.62 Å (5 O)", "Bader_charge_e": -0.1}, {"atom": "N", "its_metals_(and_how_many_O_each_has)": "In at 2.59 Å (5 O)", "Bader_charge_e": -0.02}], "atoms_within_3.5_Å_of_the_moving_N_xyz": "N 0.00 0.00 0.00; N -0.88 -0.47 -0.46; O 0.44 -2.32 0.97; O 0.85 1.62 -1.79; In -1.40 1.91 1.05; O -0.51 0.58 2.59; Zn -0.84 -1.51 2.18; O 0.52 -1.66 -2.23; In -0.39 0.47 -2.86; Ga 0.99 -2.72 -0.76; O 0.44 2.83 1.03; O -2.94 1.08 -0.17; Zn 0.79 3.26 -0.81", "imaginary_wavenumber_cm⁻¹": 72}, "end": {"it_is": "an N₂ molecule", "bonds": ["N–N at 1.096 Å"], "its_anions": [{"atom": "N", "its_metals_(and_how_many_O_each_has)": "none", "Bader_charge_e": -0.02}, {"atom": "N", "its_metals_(and_how_many_O_each_has)": "Zn at 2.49 Å (4 O)", "Bader_charge_e": -0.09}]}, "end_over_the_start_eV": {"r²SCAN": 0.95, "HSE06": 1.08, "DD-PBE0": 1.09, "HISS": 1.18, "HSE06, relaxed": 1.07}, "barrier_eV": {"r²SCAN": 2.13, "HSE06": 2.29, "DD-PBE0": 2.31, "HISS": 2.5, "HSE06, relaxed": 2.29}, "barrier's_range_across_methods": {"eV": 0.37, "percent_of_their_mean": 16}, "zero-point_change_eV": -0.03, "rates": {"100 °C": {"prefactor_THz": 3.8, "log10_of_the_rate_per_second": {"r²SCAN": -16.2, "HSE06": -18.3, "DD-PBE0": -18.6, "HISS": -21.2, "HSE06, relaxed": -18.3}, "range_in_decades": 5.0}, "250 °C": {"prefactor_THz": 3.1, "log10_of_the_rate_per_second": {"r²SCAN": -8.0, "HSE06": -9.5, "DD-PBE0": -9.8, "HISS": -11.6, "HSE06, relaxed": -9.6}, "range_in_decades": 3.5}, "400 °C": {"prefactor_THz": 2.7, "log10_of_the_rate_per_second": {"r²SCAN": -3.5, "HSE06": -4.7, "DD-PBE0": -4.9, "HISS": -6.3, "HSE06, relaxed": -4.7}, "range_in_decades": 2.7}}}]}], "note_on_the_runs": "A run of rough relaxations has up to four, with the time of all and the steps of the longest.", "run_times": ["rough r²SCAN relaxations of a search, in our DFT code, 3 runs (164 atoms): 566 to 740 s each on 4 vCPUs (AMD EPYC).", "rough r²SCAN bands, with their saddles and descents, in our DFT code, 7 runs (164 atoms): 204 to 3,229 s each on 4 vCPUs (AMD EPYC, Intel Xeon).", "r²SCAN saddle search and single point, in our DFT code (164 atoms): 660 s on 8 vCPUs (Intel Xeon).", "single points in HSE06, DD-PBE0, HISS, with the search for lower states, in our DFT code, 2 runs (164 atoms): 40 to 51 s each on one H100.", "HSE06 saddle search and single point, in our DFT code (164 atoms): 33 s on one H100.", "r²SCAN relaxation and single point, in our DFT code (164 atoms): 234 s on 8 vCPUs (AMD EPYC).", "HSE06 relaxation and single point, in our DFT code (164 atoms): 1,227 s on 16 vCPUs (Intel Xeon).", "the whole cell's rough r²SCAN force constants, by finite differences, in our DFT code, 2 runs (164 atoms): 199 to 233 s each on one H100."]}